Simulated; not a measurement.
{"material": "Pm-3n V₃Ge(100) on Cmc2₁ Ag₂GeS₃(100)", "family": "metals on semiconductors and insulators", "design": {"substrate": "Ag2GeS3", "film": "V3Ge", "fit": 1}, "method": "One abrupt interface between two stoichiometric slabs in vacuum, at 0 K, with the film strained to the substrate. Indices are on the axes of each space group's standard setting. Each crystal was relaxed beforehand in r²SCAN+rVV10 in VASP. The learned potential PET-MAD ranked its faces and endings, and with D3 chose the arrangement, and but for magnetic metals and some other magnets set the film's thinning and inner displacements and each slab's far face, which DFT holds as they are. r²SCAN+rVV10 in our DFT code (PAW, 480 eV, dipole correction) relaxed up to 6 Å on each side of the interface, and the same atoms of each slab alone, for up to three pairs of endings. The values are those of the pair with the highest work of separation less the cost of its two cuts, which is the potential's less what the bare slabs gain in DFT. Band edges are those of the unstrained bulk crystals in HSE06, plus any spin–orbit shift from r²SCAN in VASP, lined up by the atoms' potentials in each slab's middle, and followed to the interface along any field there.", "check_against_measurements": {"summary": "The barriers were compared with published measurements on 249 pairs, whatever face was measured and with a pair's two barriers related by its measured gap, and were 0.45 eV off for electrons and 0.53 for holes (root mean square), with the largest misses on wide gaps. Their differences between two substrates under one metal beat predicting none, though for electrons only narrowly without the gaps of over 5 eV, but those between two metals on one substrate didn't: they were 0.44 eV off against 0.38, though 70% of those measured at 0.2 eV or more had the right sign. The works were compared with those of 62 pairs, mostly from liquid drops on ceramics or glass and then raised by 28% (the median by which the solid metals' calculated surface energies exceed their liquids' measured surface tensions), and were 0.76 J/m² too high on average, most of all on nitrides, SiC and diamond, and their differences were worse than predicting none (1.04 against 0.54 J/m²). The dipole is unchecked. Where two metals' barriers were calculated to differ by 0.65 eV or more, the measured difference was typically a third of that, so a ranking of metals is the calculation's, and may not hold in real contacts. The 25 electron barriers that were calculated at 0.6 eV or less, with 1.5 eV or more for holes, were 0.5 eV too low on average. About a fifth of the library was added after this comparison: most of its magnets, ordered alloys and semimetals, every crystal of over 24 atoms, and those with Pr, Nd or a noble gas. Eleven electron barriers with those metals, seven of them Cr's, were then 0.77 eV off, or 0.43 without Cr on BN, which was 2.2 eV too low. Three more were stopped unfinished.", "properties": {"electron barrier": {"bar": "missed, with an error in a change of substrate of 0.63 eV, against a bar of 0.40 and 1.31 for predicting no change", "least_change_taken_as_resolved": "0.65 eV"}, "hole barrier": {"bar": "missed, with an error in a change of substrate of 0.80 eV, against a bar of 0.40 and 1.71 for predicting no change", "least_change_taken_as_resolved": "0.8 eV"}}, "failed": {"a barrier's change between two metals on one substrate": "an error of 0.44 eV, against a bar of 0.40 and 0.38 for predicting no change", "work of separation": "an error in a change of 1.04 J/m², against a bar of 0.45 and 0.54 for predicting no change"}}, "known_limit": "Against measurements of liquid metals on crystals with a gap, this method's works of separation did worse than predicting no change. They are those of ideal, clean faces, and can be many times the measured ones, above all on diamond, SiC and nitrides.", "warnings": ["V₃Ge is taken to have no magnetic order, and so has no spin here, whether or not r²SCAN would give it a moment.", "Nothing tests how far the two crystals would react in time, or whether this interface could be grown. Other faces, endings or oxygen contents can give very different values."], "caution": "Some of these results are doubtful; see the notes after them.", "substrate": {"formula": "Ag2GeS3", "space_group": "Cmc2_1", "lattice_lengths_A": [11.71, 6.995, 6.43], "face": "(100)", "cells_in_the_ending": 1, "outer_planes_before_relaxing": "Ag₂S₂, Ge₂S₂ at 1.8 Å", "on_the_relaxed_bare_face": "each element's outermost atom lies at a depth of 0.0 Å for S, 0.7 Å for Ag and 1.9 Å for Ge", "hse06_gap_eV": 1.62, "r2scan_rvv10_gap_without_spin_orbit_coupling_eV": 0.92, "spin_orbit_coupling_included": true, "bare_ionisation_energy_eV": 6.19, "bare_electron_affinity_eV": 4.57}, "film": {"formula": "V3Ge", "space_group": "Pm-3n", "lattice_lengths_A": [4.73, 4.73, 4.73], "face": "(100)", "cells_in_the_ending": 1, "outer_planes_before_relaxing": "V, V₂Ge at 1.2 Å, V at 2.4 Å", "on_the_relaxed_bare_face": "each element's outermost atom lies at a depth of 0.0 Å for V and 1.0 Å for Ge", "note": "The lattice lengths are the unstrained crystal's, and the bare levels the strained film's.", "bare_work_function_eV": 3.71}, "fit": "2 cells of V₃Ge(100) on 1 of Ag₂GeS₃(100), with [01-1] along [001], in 45.0 Å² and 88 atoms; the film is strained by +4.6% and −3.9% in the plane and +0.1% along its normal", "values": {"electron_barrier_eV": 1.0, "hole_barrier_eV": 0.62, "work_of_separation_J_per_m2": 3.0, "shortest_distance_across_A": 2.28, "interface_dipole_eV": -1.86}, "standard_errors": {}, "definitions": {"electron_barrier_eV": "The substrate's conduction edge less the Fermi level.", "hole_barrier_eV": "The Fermi level less the substrate's valence edge.", "work_of_separation_J_per_m2": "The energy to part the interface into two relaxed slabs, with the film still strained.", "shortest_distance_across_A": "The shortest distance between an atom of the substrate and one of the film.", "interface_dipole_eV": "How far joining raises the film's levels against the substrate's, from where a common vacuum level puts them."}, "search": ["the learned potential PET-MAD, with D3's dispersion, relaxed 32 placings of 2 pairs of endings, and has a work of separation of 3.06 J/m² for this one", "Ag₂GeS₃ ends, before relaxing and in one cell of its face, in Ag₂S₂, Ge₂S₂ at 1.8 Å", "V₃Ge ends, before relaxing and in one cell of its face, in V, V₂Ge at 1.2 Å, V at 2.4 Å"], "other_endings": ["in the same DFT with V₃Ge ending in V₂Ge, V at 1.2 Å, V₂Ge at 2.4 Å, which ranks 0.97 J/m² behind: electron barrier 0.20 eV, hole barrier 1.42 eV, dipole −0.54 eV and work of separation 2.01 J/m², with a bare work function of 4.23 eV for V₃Ge and V–S nearest across (its joined cell's furthest atom, of Ag, moved 1.25 Å; less sure, for charge in r²SCAN's own bands, a rearranged joined cell and the start of a reaction or of mixing)"], "bonding": "shortest distance across 2.28 Å (V–S, the film's atom first); contacts within 1.17 times their covalent radii and 0.7 Å of both atoms' shortest: V–S 17.8 per nm² at 2.28–2.58 Å, Ge–Ag 4.4 per nm² at 2.71–2.75 Å, V–Ge 4.4 per nm² at 2.73–2.84 Å, V–Ag 15.6 per nm² at 2.79–3.03 Å", "structure": {"cell_A": [[6.43, 0.0, 0.0], [0.0, 6.995, 0.0], [0.0, 0.0, 46.08]], "symbols": "S S Ag Ag Ge Ge S S Ag Ag S S S S Ag Ag Ge Ge S S Ag Ag S S S S Ag Ag Ge Ge S S Ag Ag S S S S Ag Ag Ge Ge S S Ag Ag S S V V Ge V V V Ge V V V Ge V V V Ge V V V Ge V V V Ge V V V Ge V V V Ge V V V Ge V V V Ge V", "substrate_atoms": 48, "positions_from_the_learned_potential_A": [[0.73, 2.04, 6.52], [3.94, 4.96, 6.52], [3.02, 2.77, 7.17], [6.22, 4.23, 7.17], [3.42, 5.89, 8.4], [0.21, 1.11, 8.4], [1.1, 6.01, 8.47], [4.32, 0.99, 8.48], [0.01, 4.48, 10.25], [3.22, 2.52, 10.25], [3.96, 4.89, 10.27], [0.74, 2.11, 10.27], [0.72, 5.64, 12.44], [3.93, 1.36, 12.44], [3.21, 5.96, 12.48], [6.42, 1.04, 12.48], [3.4, 2.38, 14.28], [0.18, 4.62, 14.28], [1.06, 2.51, 14.28], [4.28, 4.49, 14.28], [6.42, 1.04, 16.09], [3.21, 5.96, 16.09], [3.93, 1.36, 16.13], [0.72, 5.64, 16.13], [0.72, 2.14, 18.29], [3.93, 4.86, 18.29], [3.21, 2.46, 18.34], [6.42, 4.53, 18.34], [3.4, 5.87, 20.14], [0.18, 1.12, 20.14], [1.06, 6.01, 20.14], [4.28, 0.99, 20.14], [6.42, 4.53, 21.94], [3.21, 2.46, 21.94], [3.93, 4.86, 21.99], [0.72, 2.14, 21.99], [0.58, 5.69, 24.19], [3.79, 1.27, 24.19], [3.0, 5.96, 24.1], [6.23, 1.02, 24.09], [3.32, 2.27, 26.1], [0.12, 4.74, 26.14], [1.0, 2.61, 25.65], [4.27, 4.34, 25.53], [1.11, 1.19, 27.74], [4.25, 4.99, 27.89], [5.12, 0.47, 28.18], [1.97, 3.96, 28.38], [4.53, 6.6, 39.48], [2.76, 4.62, 39.48], [5.25, 3.86, 39.56], [0.43, 5.61, 38.53], [4.49, 4.77, 37.22], [6.03, 2.94, 37.23], [5.26, 0.36, 37.16], [0.43, 5.61, 36.07], [4.49, 6.44, 34.87], [2.82, 4.76, 34.88], [5.26, 3.85, 34.87], [0.43, 5.61, 33.69], [4.5, 4.76, 32.52], [6.03, 2.94, 32.53], [5.26, 0.36, 32.55], [0.43, 5.61, 31.22], [4.5, 6.45, 30.26], [2.82, 4.81, 30.35], [5.27, 3.83, 30.16], [0.4, 5.6, 28.85], [1.32, 3.1, 39.48], [5.97, 1.13, 39.48], [2.04, 0.36, 39.56], [3.65, 2.11, 38.53], [1.27, 1.27, 37.22], [2.81, 6.44, 37.23], [2.04, 3.86, 37.16], [3.65, 2.11, 36.07], [1.27, 2.94, 34.87], [6.03, 1.27, 34.88], [2.04, 0.36, 34.87], [3.65, 2.1, 33.69], [1.27, 1.25, 32.49], [2.82, 6.45, 32.52], [2.04, 3.85, 32.58], [3.64, 2.1, 31.22], [1.27, 2.91, 30.31], [6.0, 1.27, 30.23], [2.05, 0.34, 30.11], [3.58, 2.17, 28.83]], "relaxed_positions_A": [[0.73, 2.04, 6.52], [3.94, 4.96, 6.52], [3.02, 2.77, 7.17], [6.22, 4.23, 7.17], [3.42, 5.89, 8.4], [0.21, 1.11, 8.4], [1.1, 6.01, 8.47], [4.32, 0.99, 8.48], [0.01, 4.48, 10.25], [3.22, 2.52, 10.25], [3.96, 4.89, 10.27], [0.74, 2.11, 10.27], [0.72, 5.64, 12.44], [3.93, 1.36, 12.44], [3.21, 5.96, 12.48], [6.42, 1.04, 12.48], [3.4, 2.38, 14.28], [0.18, 4.62, 14.28], [1.06, 2.51, 14.28], [4.28, 4.49, 14.28], [6.42, 1.04, 16.09], [3.21, 5.96, 16.09], [3.93, 1.36, 16.13], [0.72, 5.64, 16.13], [0.72, 2.14, 18.29], [3.93, 4.86, 18.29], [3.21, 2.46, 18.34], [6.42, 4.53, 18.34], [3.4, 5.87, 20.14], [0.18, 1.12, 20.14], [1.06, 6.01, 20.14], [4.28, 0.99, 20.14], [6.42, 4.53, 21.94], [3.21, 2.46, 21.94], [3.93, 4.86, 21.99], [0.72, 2.14, 21.99], [0.56, 5.72, 24.19], [3.77, 1.24, 24.19], [3.0, 5.91, 24.13], [6.22, 1.07, 24.11], [3.3, 2.25, 26.09], [0.13, 4.76, 26.13], [0.99, 2.64, 25.65], [4.27, 4.31, 25.54], [1.12, 1.2, 27.75], [4.25, 4.98, 27.9], [5.15, 0.49, 28.18], [1.98, 3.98, 28.35], [4.52, 6.61, 39.52], [2.74, 4.64, 39.52], [5.23, 3.87, 39.6], [0.41, 5.62, 38.56], [4.47, 4.78, 37.26], [6.01, 2.95, 37.27], [5.24, 0.37, 37.19], [0.42, 5.62, 36.11], [4.47, 6.45, 34.91], [2.8, 4.78, 34.91], [5.24, 3.86, 34.91], [0.42, 5.61, 33.73], [4.49, 4.76, 32.53], [6.02, 2.96, 32.56], [5.25, 0.37, 32.58], [0.42, 5.61, 31.24], [4.51, 6.46, 30.25], [2.8, 4.79, 30.32], [5.27, 3.83, 30.18], [0.38, 5.61, 28.82], [1.3, 3.12, 39.52], [5.96, 1.14, 39.52], [2.02, 0.38, 39.6], [3.63, 2.12, 38.56], [1.25, 1.29, 37.26], [2.79, 6.45, 37.27], [2.02, 3.87, 37.19], [3.63, 2.12, 36.11], [1.26, 2.96, 34.91], [6.01, 1.28, 34.91], [2.03, 0.37, 34.91], [3.64, 2.11, 33.73], [1.27, 1.25, 32.51], [2.8, 6.47, 32.56], [2.03, 3.86, 32.6], [3.64, 2.1, 31.25], [1.28, 2.92, 30.29], [5.98, 1.27, 30.25], [2.06, 0.34, 30.15], [3.57, 2.18, 28.8]], "largest_force_eV_per_A": 0.019}, "notes_on_the_results": {"warnings": ["The joined cell has rearranged, moving an atom of S in Ag₂GeS₃ by 2.1 Å, and another search could end elsewhere.", "The crystals have begun to react or mix, and the values include that. These atoms have lost at least half of their shortest bonds to their own crystal, and are bonded to the other: 1 S of Ag₂GeS₃ (from Ge to V)."]}, "run_times": ["structure search with the learned potential PET-MAD and D3 (88 atoms): 220 s on 16 vCPUs (AMD EPYC).", "r²SCAN+rVV10 potentials and edges of a bulk crystal in our DFT code (12 atoms): 7 s on 16 vCPUs (AMD EPYC).", "HSE06 band edges of a bulk crystal in our DFT code (12 atoms): 14 s on 16 vCPUs (AMD EPYC).", "r²SCAN+rVV10 relaxation of a slab in our DFT code, 5 runs (40 to 88 atoms): 46 to 297 s each on 16 vCPUs (AMD EPYC, Intel Xeon).", "r²SCAN+rVV10 single point of a slab in our DFT code, 5 runs (40 to 88 atoms): 51 to 348 s each on 16 vCPUs (Intel Xeon)."]}